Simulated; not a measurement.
{"series": "Adsorption of NHx on diamond(100)-(2×1), with one H on each dimer atom", "what_changes": "the number of H", "about": "These values are gathered from the members' own records, and the series may have further members that aren't given here. A pair of members is compared in the methods that have both. The methods disagree on it if two put it in opposite orders, each by more than any stated margin, and it's otherwise too close to tell if one is within that margin. Signs are counted likewise. A percentage is null where the mean size is within the margin. Agreement between methods doesn't show that they're right.", "quantities": [{"quantity": "adsorption energy, in eV", "methods_and_checks": ["Plane-wave PAW DFT, with one adsorbate in a periodic slab's cell. A learned potential proposed the poses, r²SCAN+rVV10 relaxed the best, and the other functionals took its lowest structure, which they relaxed again on metals and left as it was elsewhere, so another form may be lower in them. Each value is for the lowest structure found in which the adsorbate stays whole, counted from the clean slab and the free adsorbate, and is negative for binding. A member that reacted in every start, or in effect in its lowest structure, is missing. Reactions weren't searched for and no barrier was calculated, so a member with no remark on a lower product may be only metastable too. Members can also differ in their cell, as each one's coverage shows, and unlike surfaces in their slab's thickness and in how fully they're ended."], "members": [{"member": "N", "note": "1.0 per nm²; no bond to the surface; the search also met a lower product of a reaction, at -3.02 eV in r²SCAN+rVV10; its class is unchecked against measurements", "r²SCAN+rVV10": -0.09, "rev-vdW-DF2": -0.11, "RPBE-D3": -0.11, "HSE06-D3": -0.08, "ωB97M-V": -0.09}, {"member": "NH2", "note": "1.0 per nm²; no bond to the surface; its class is unchecked against measurements", "r²SCAN+rVV10": -0.16, "rev-vdW-DF2": -0.19, "RPBE-D3": -0.18, "HSE06-D3": -0.14, "ωB97M-V": -0.14}, {"member": "NH3", "note": "1.0 per nm²; no bond to the surface; its class is unchecked against measurements", "r²SCAN+rVV10": -0.14, "rev-vdW-DF2": -0.12, "RPBE-D3": -0.15, "HSE06-D3": -0.14, "ωB97M-V": -0.15}], "agreement": {"margin": 0.05, "all methods": {"on_each_member's_sign": {"agree": 3, "disagree": 0}, "on_each_pair's_order": {"agree": 0, "disagree": 0, "too_close_to_tell": 3}}, "rev-vdW-DF2 against r²SCAN+rVV10": {"on_each_member's_sign": {"agree": 3, "disagree": 0}, "on_each_pair's_order": {"agree": 1, "disagree": 0, "too_close_to_tell": 2}, "mean_difference": -0.01, "mean_absolute_difference_as_percent_of_the_mean_size": 17.9, "mean_absolute_difference_in_changes_between_members_as_percent_of_their_mean_size": null}, "RPBE-D3 against r²SCAN+rVV10": {"on_each_member's_sign": {"agree": 3, "disagree": 0}, "on_each_pair's_order": {"agree": 1, "disagree": 0, "too_close_to_tell": 2}, "mean_difference": -0.0167, "mean_absolute_difference_as_percent_of_the_mean_size": 12.8, "mean_absolute_difference_in_changes_between_members_as_percent_of_their_mean_size": null}, "HSE06-D3 against r²SCAN+rVV10": {"on_each_member's_sign": {"agree": 3, "disagree": 0}, "on_each_pair's_order": {"agree": 1, "disagree": 0, "too_close_to_tell": 2}, "mean_difference": 0.01, "mean_absolute_difference_as_percent_of_the_mean_size": 7.7, "mean_absolute_difference_in_changes_between_members_as_percent_of_their_mean_size": null}, "ωB97M-V against r²SCAN+rVV10": {"on_each_member's_sign": {"agree": 3, "disagree": 0}, "on_each_pair's_order": {"agree": 0, "disagree": 0, "too_close_to_tell": 3}, "mean_difference": 0.00333, "mean_absolute_difference_as_percent_of_the_mean_size": 7.7, "mean_absolute_difference_in_changes_between_members_as_percent_of_their_mean_size": null}}}]}